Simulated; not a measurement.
{"series": "Selective deposition: ZnEt₂ [diethylzinc] on a layer of each inhibitor on bare Mo(110)", "what_changes": "the inhibitor", "about": "These values are gathered from the members' own records, and the series may have further members that aren't given here. A pair of members is compared in the methods that have both. The methods disagree on it if two put it in opposite orders, each by more than any stated margin, and it's otherwise too close to tell if one is within that margin. Signs are counted likewise. A percentage is null where the mean size is within the margin. Agreement between methods doesn't show that they're right.", "quantities": [{"quantity": "the whole precursor's adsorption energy on the full layer, in eV", "methods_and_checks": ["Plane-wave PAW DFT on slabs in the DFT code. Learned potentials proposed the structures, r²SCAN+rVV10 converged them, and any other method is a single point on those. Energies have no zero-point terms. Each member has the fastest of its searched reactions, by transition-state theory at 250 °C and 10 Pa, so the sort can change along the series. A product can fall back until its by-product leaves, or until a further step uses it up, which is assumed to take a second. An H atom that splits off an arriving molecule on a metal is assumed not to return. The layer is one packing in a small periodic cell, on an ideal slab, and a missing molecule repeats in every cell. A real layer has a range of gaps, and boundaries and dirt, and can spread aside to make room. A co-reactant can also change it, as by hydrolysing a silane's remaining ligands. So these numbers don't say whether a real film grows. No barrier in a layer has been checked against a measurement. Forty cases on layers were searched again, from another seed and with twice the effort. In r²SCAN+rVV10, 76 bound states moved by 0.06 eV on average (5% of the binding), and three were lower by 0.2 to 0.9 eV. 126 reactions' tops moved by 0.15 eV (13% of their mean distance from the gas's level): 12 were lower by 0.2 to 1.3 eV, and 14 higher by 0.2 to 1.0. So the fastest rate at 250 °C moved over a hundredfold on 17 of 75 faces. Both searches share their potentials and their rules for sites, and can miss the same path. These are calculated steps on ideal slabs, and no forecast of whether or where a film grows, even where the methods agree. A rule that we built on such steps called 22 of 50 published cases of selective deposition rightly (44%), where always saying “no selectivity” gets 25."], "members": [{"member": "BuSH [butanethiol]", "r²SCAN+rVV10": -0.44, "rev-vdW-DF2": -0.35, "optB88-vdW": -0.53}, {"member": "SiMe₃(NMe₂) [(dimethylamino)trimethylsilane]", "r²SCAN+rVV10": -1.3, "rev-vdW-DF2": -0.92, "optB88-vdW": -1.01}, {"member": "aniline", "r²SCAN+rVV10": -0.65, "rev-vdW-DF2": -0.53, "optB88-vdW": -0.7}], "agreement": {"margin": 0.1, "all methods": {"on_each_member's_sign": {"agree": 3, "disagree": 0}, "on_each_pair's_order": {"agree": 3, "disagree": 0}}, "rev-vdW-DF2 against r²SCAN+rVV10": {"on_each_member's_sign": {"agree": 3, "disagree": 0}, "on_each_pair's_order": {"agree": 3, "disagree": 0}, "mean_difference": 0.197, "mean_absolute_difference_as_percent_of_the_mean_size": 24.7, "mean_absolute_difference_in_changes_between_members_as_percent_of_their_mean_size": 33.7}, "optB88-vdW against r²SCAN+rVV10": {"on_each_member's_sign": {"agree": 3, "disagree": 0}, "on_each_pair's_order": {"agree": 3, "disagree": 0}, "mean_difference": 0.05, "mean_absolute_difference_as_percent_of_the_mean_size": 18.0, "mean_absolute_difference_in_changes_between_members_as_percent_of_their_mean_size": 44.2}}}, {"quantity": "the energy of the fastest reaction's top on the full layer, from the reactants, in eV", "methods_and_checks": ["Plane-wave PAW DFT on slabs in the DFT code. Learned potentials proposed the structures, r²SCAN+rVV10 converged them, and any other method is a single point on those. Energies have no zero-point terms. Each member has the fastest of its searched reactions, by transition-state theory at 250 °C and 10 Pa, so the sort can change along the series. A product can fall back until its by-product leaves, or until a further step uses it up, which is assumed to take a second. An H atom that splits off an arriving molecule on a metal is assumed not to return. The layer is one packing in a small periodic cell, on an ideal slab, and a missing molecule repeats in every cell. A real layer has a range of gaps, and boundaries and dirt, and can spread aside to make room. A co-reactant can also change it, as by hydrolysing a silane's remaining ligands. So these numbers don't say whether a real film grows. No barrier in a layer has been checked against a measurement. Forty cases on layers were searched again, from another seed and with twice the effort. In r²SCAN+rVV10, 76 bound states moved by 0.06 eV on average (5% of the binding), and three were lower by 0.2 to 0.9 eV. 126 reactions' tops moved by 0.15 eV (13% of their mean distance from the gas's level): 12 were lower by 0.2 to 1.3 eV, and 14 higher by 0.2 to 1.0. So the fastest rate at 250 °C moved over a hundredfold on 17 of 75 faces. Both searches share their potentials and their rules for sites, and can miss the same path. These are calculated steps on ideal slabs, and no forecast of whether or where a film grows, even where the methods agree. A rule that we built on such steps called 22 of 50 published cases of selective deposition rightly (44%), where always saying “no selectivity” gets 25."], "members": [{"member": "BuSH [butanethiol]", "note": "ZnEt₂ → C₄H₉Zn* + H*, by C–H scission, where the product has changes beyond this equation (1 C₂H₄ parted from the Zn). Its top is a constrained structure, and no saddle. Somewhere on its path inhibitors have moved across the face, with no barrier calculated for that. Somewhere on its path other bonds changed too, or an inhibitor was pushed up.", "r²SCAN+rVV10": 1.63, "rev-vdW-DF2": 1.97, "optB88-vdW": 1.9}, {"member": "aniline", "note": "[C₆H₅N]H* + ZnEt₂ → [C₆H₅N]ZnEt* + C₂H₆, where the inhibitor's group is in square brackets.", "r²SCAN+rVV10": 0.76, "rev-vdW-DF2": 1.01, "optB88-vdW": 0.91}], "agreement": {"margin": 0.1, "all methods": {"on_each_member's_sign": {"agree": 2, "disagree": 0}, "on_each_pair's_order": {"agree": 1, "disagree": 0}}, "rev-vdW-DF2 against r²SCAN+rVV10": {"on_each_member's_sign": {"agree": 2, "disagree": 0}, "on_each_pair's_order": {"agree": 1, "disagree": 0}, "mean_difference": 0.295, "mean_absolute_difference_as_percent_of_the_mean_size": 24.7, "mean_absolute_difference_in_changes_between_members_as_percent_of_their_mean_size": 10.3}, "optB88-vdW against r²SCAN+rVV10": {"on_each_member's_sign": {"agree": 2, "disagree": 0}, "on_each_pair's_order": {"agree": 1, "disagree": 0}, "mean_difference": 0.21, "mean_absolute_difference_as_percent_of_the_mean_size": 17.6, "mean_absolute_difference_in_changes_between_members_as_percent_of_their_mean_size": 13.8}}}, {"quantity": "the whole precursor's adsorption energy on the layer with one molecule missing, in eV", "methods_and_checks": ["Plane-wave PAW DFT on slabs in the DFT code. Learned potentials proposed the structures, r²SCAN+rVV10 converged them, and any other method is a single point on those. Energies have no zero-point terms. Each member has the fastest of its searched reactions, by transition-state theory at 250 °C and 10 Pa, so the sort can change along the series. A product can fall back until its by-product leaves, or until a further step uses it up, which is assumed to take a second. An H atom that splits off an arriving molecule on a metal is assumed not to return. The layer is one packing in a small periodic cell, on an ideal slab, and a missing molecule repeats in every cell. A real layer has a range of gaps, and boundaries and dirt, and can spread aside to make room. A co-reactant can also change it, as by hydrolysing a silane's remaining ligands. So these numbers don't say whether a real film grows. No barrier in a layer has been checked against a measurement. Forty cases on layers were searched again, from another seed and with twice the effort. In r²SCAN+rVV10, 76 bound states moved by 0.06 eV on average (5% of the binding), and three were lower by 0.2 to 0.9 eV. 126 reactions' tops moved by 0.15 eV (13% of their mean distance from the gas's level): 12 were lower by 0.2 to 1.3 eV, and 14 higher by 0.2 to 1.0. So the fastest rate at 250 °C moved over a hundredfold on 17 of 75 faces. Both searches share their potentials and their rules for sites, and can miss the same path. These are calculated steps on ideal slabs, and no forecast of whether or where a film grows, even where the methods agree. A rule that we built on such steps called 22 of 50 published cases of selective deposition rightly (44%), where always saying “no selectivity” gets 25."], "members": [{"member": "BuSH [butanethiol]", "r²SCAN+rVV10": -0.37, "rev-vdW-DF2": -0.35, "optB88-vdW": -0.55}, {"member": "SiMe₃(NMe₂) [(dimethylamino)trimethylsilane]", "r²SCAN+rVV10": -2.04, "rev-vdW-DF2": -1.72, "optB88-vdW": -1.8}, {"member": "aniline", "r²SCAN+rVV10": -1.95, "rev-vdW-DF2": -1.55, "optB88-vdW": -1.62}], "agreement": {"margin": 0.1, "all methods": {"on_each_member's_sign": {"agree": 3, "disagree": 0}, "on_each_pair's_order": {"agree": 2, "disagree": 0, "too_close_to_tell": 1}}, "rev-vdW-DF2 against r²SCAN+rVV10": {"on_each_member's_sign": {"agree": 3, "disagree": 0}, "on_each_pair's_order": {"agree": 2, "disagree": 0, "too_close_to_tell": 1}, "mean_difference": 0.247, "mean_absolute_difference_as_percent_of_the_mean_size": 17.0, "mean_absolute_difference_in_changes_between_members_as_percent_of_their_mean_size": 22.8}, "optB88-vdW against r²SCAN+rVV10": {"on_each_member's_sign": {"agree": 3, "disagree": 0}, "on_each_pair's_order": {"agree": 2, "disagree": 0, "too_close_to_tell": 1}, "mean_difference": 0.13, "mean_absolute_difference_as_percent_of_the_mean_size": 17.2, "mean_absolute_difference_in_changes_between_members_as_percent_of_their_mean_size": 30.5}}}]}